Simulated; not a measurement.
{"subject": "Diffusion of Cu's own atoms along the Σ17 (410)[001] symmetric tilt boundary of Cu (fcc)", "series": ["Solutes and the host's own atoms diffusing along the Σ17 (410)[001] symmetric tilt boundary of Cu (fcc), in which the moving element changes", "Diffusion of the host's own atoms along grain boundaries of Cu (fcc), in which the boundary changes", "Diffusion of the host's own atoms along the Σ17 (410)[001] symmetric tilt boundary of metals, in which the host changes"], "method": "Plane-wave PAW r²SCAN, at a cutoff of 450 eV, with no spin–orbit coupling, zero-point energy, tunnelling or entropy. The periodic cell has 162 sites and one defect, 9.1 Å from its images. Its size is fixed, as are the atoms at its second boundary, 12.0 Å away. The perfect crystal's cell has 108 sites, and meshes that are about as dense. A learned potential proposed the defect's forms and the hops between them, some of several atoms at once, within about 4.5 Å of the boundary. An optimiser of ours then relaxed on r²SCAN's forces the forms that might be lowest, and the forms and saddles of the lowest routes, aiming at 0.03 eV/Å, on 4 k-points and with a Gaussian smearing of 0.25 eV. Those runs had no spin. Each relaxed hop was traced from end to end, in steps that move no atom by more than about 1 Å, so a short one may have no points but its ends and its top. No frequencies were calculated. Each energy is a single point on 32 k-points, with a search for lower electronic states, extrapolated from a smearing of 0.15 eV. There the program solves a few k-points and interpolates to the rest, and the search's trials take a coarser mesh. The other methods are such single points on r²SCAN's deciding structures, on 32 k-points, scaled to their own volume of Cu: PBEsol (360 eV, lengths × 0.9964) and RPBE (360 eV, lengths × 1.0269). Lengths, charges and moments are r²SCAN's. A route is a chain of hops that carries the defect on without end, at least partly along the named direction, and its migration barrier is its highest point over that defect's lowest form. An activation energy adds the cost of forming that defect, with the host's atoms taken from or given to the perfect crystal.", "known_errors": "In random cases without a gap, a second search, twice as hard and on another potential, changed the easiest direction's value by 0.03 eV on average (2% of the mean value), and by over 0.1 eV in 4 of 32, and the other direction's by 0.02 eV on average (1% of the mean value), and by over 0.1 eV in 3 of 32. In tests, mostly of metals' grain boundaries, a new search in a cell of about twice the area changed the easiest direction's value by 0.15 eV on average (8% of the mean value), and by over 0.1 eV in 7 of 12, and the other direction's by 0.13 eV on average (6% of the mean value), and by over 0.1 eV in 3 of 11. One ordered boundary or interface at 0 K isn't a real one, which is more disordered and has many routes.", "lab_check": "This sort missed its lab check, of activation energies in metals. Differences between guests in one metal were off by 0.41 eV, or 148% of their measured size. Differences between metals' self-diffusion were off by 0.50 eV, or 54% of their measured size. Most guests' measurements are of the triple product, which includes segregation, and were compared with the route's top over the guest in the perfect crystal. The median of three of our higher-energy boundaries stood for a polycrystal. Each was taken in its easiest direction, though a real polycrystal needs the harder ones too.", "clean_boundary": {"method": "r²SCAN", "crystal": "fcc", "sigma": 17, "disorientation_deg": 28.07, "energy_J_m2": 0.984, "excess_volume_A": 0.25, "work_of_separation_J_m2": 2.79, "roomiest_hole_radius_A": 2.03, "roomiest_hole_radius_in_the_bulk_A": 1.79, "repeat_in_coincidence_cells": 1, "found_by": "A search of 1,750 trials on interatomic potentials, ranked by the learned PET-MAD, varied the grains' slide, the boundary's number of atoms and its repeat, at the crystal's composition. r²SCAN relaxed the lowest candidates, and this is the lowest of those that ended soundly, or the simplest that ties with it."}, "doubts": ["Some of these results are doubtful; see the notes after them."], "in_the_perfect_crystal": [{"defect": "the Cu vacancy", "searched": {"PET-MAD": {"starts": 5, "forms": 1, "paths": 1}, "r²SCAN": {"forms": 1, "paths": 1}}, "forms": [{"form": "A", "emptiest_Cu_site_before_it_was_emptied": {"neighbours_A": {"Cu": [2.53, 2.53, 2.53, 2.53, 2.53, 2.53, 2.53, 2.53, 2.53, 2.53, 2.53, 2.53]}, "next_atom_beyond_those_A": 3.58, "Voronoi_volume_A3": 11.4}, "nearest_atom_to_that_site_now_A": 2.5, "over_the_lowest_form_eV": {"r²SCAN": 0.0}}], "formation_energy_eV": {"r²SCAN": 1.16, "PBEsol": 1.26, "RPBE": 1.01}, "main_hops": [{"hop": 1, "between_forms": ["A", "A"], "atoms_that_move_A": [["Cu", 2.47]], "Cu_at_the_top": {"neighbours_A": {"Cu": [2.34, 2.34, 2.34, 2.34, 2.71, 2.72, 2.72, 2.72]}, "next_atom_beyond_those_A": 3.31, "Voronoi_volume_A3": 14.4, "Bader_charge_e": 0.08}, "top_over_its_two_ends_eV": {"r²SCAN": [0.8, 0.8]}, "top_over_the_lowest_form_eV": {"r²SCAN": 0.8}}], "lowest_route_in_any_direction": {"hops_in_a_repeat": 1, "repeat_A": 2.53, "highest_hop": 1, "migration_barrier_eV": {"r²SCAN": 0.8, "PBEsol": 0.81, "RPBE": 0.69}}}, {"defect": "the Cu interstitial", "searched": {"PET-MAD": {"starts": 36, "forms": 2, "paths": 381}, "r²SCAN": {"forms": 1, "paths": 1, "further_tops_looked_at": 4}}, "forms": [{"form": "A", "Cu_atom_farthest_off_a_site": {"neighbours_A": {"Cu": [2.1, 2.23, 2.23, 2.23, 2.23, 2.5, 2.64, 2.64, 2.64, 2.64]}, "next_atom_beyond_those_A": 3.61, "Voronoi_volume_A3": 10.1, "from_the_nearest_Cu_site_A": 1.05, "Bader_charge_e": -0.12}, "host_atoms_well_off_their_sites": 2, "over_the_lowest_form_eV": {"r²SCAN": 0.0}}], "formation_energy_eV": {"r²SCAN": 3.5, "PBEsol": 3.62, "RPBE": 3.05}, "main_hops": [{"hop": 1, "between_forms": ["A", "A"], "atoms_that_move_A": [["Cu", 1.7], ["Cu", 1.7], ["Cu", 1.02], ["Cu", 1.01]], "Cu_at_the_top": {"neighbours_A": {"Cu": [2.13, 2.14, 2.21, 2.21, 2.32, 2.32, 2.59, 2.59]}, "next_atom_beyond_those_A": 3.11, "Voronoi_volume_A3": 10.1, "Bader_charge_e": -0.12}, "top_over_its_two_ends_eV": {"r²SCAN": [0.13, 0.13]}, "top_over_the_lowest_form_eV": {"r²SCAN": 0.13}}], "lowest_route_in_any_direction": {"hops_in_a_repeat": 2, "repeat_A": 7.15, "highest_hop": 1, "migration_barrier_eV": {"r²SCAN": 0.13, "PBEsol": 0.14, "RPBE": 0.12}}}], "at_the_boundary": [{"defect": "the Cu vacancy", "searched": {"PET-MAD": {"starts": 44, "forms": 14, "paths": 56}, "r²SCAN": {"forms": 8, "paths": 4, "further_tops_looked_at": 5}}, "forms": [{"form": "A", "emptiest_Cu_site_before_it_was_emptied": {"height_A": 0.0, "neighbours_A": {"Cu": [2.37, 2.37, 2.38, 2.38, 2.38, 2.38, 2.43, 2.43, 2.54, 2.54]}, "next_atom_beyond_those_A": 3.29, "Voronoi_volume_A3": 10.8}, "nearest_atom_to_that_site_now_A": 2.17, "over_the_lowest_form_eV": {"r²SCAN": 0.0}}, {"form": "B", "emptiest_Cu_site_before_it_was_emptied": {"height_A": 1.15, "neighbours_A": {"Cu": [2.31, 2.37, 2.43, 2.43, 2.43, 2.48, 2.55, 2.55, 2.65, 2.65]}, "next_atom_beyond_those_A": 3.39, "Voronoi_volume_A3": 11.9}, "nearest_atom_to_that_site_now_A": 1.96, "over_the_lowest_form_eV": {"r²SCAN": 0.19}}, {"form": "C", "emptiest_Cu_site_before_it_was_emptied": {"height_A": 1.53, "neighbours_A": {"Cu": [2.38, 2.38, 2.48, 2.48, 2.48, 2.52, 2.55, 2.55, 2.59, 2.59, 2.65]}, "next_atom_beyond_those_A": 3.06, "Voronoi_volume_A3": 11.8}, "nearest_atom_to_that_site_now_A": 1.95, "over_the_lowest_form_eV": {"r²SCAN": 0.34}}, {"form": "D", "emptiest_Cu_site_before_it_was_emptied": {"height_A": 1.53, "neighbours_A": {"Cu": [2.38, 2.38, 2.48, 2.48, 2.48, 2.52, 2.55, 2.55, 2.59, 2.59, 2.65]}, "next_atom_beyond_those_A": 3.06, "Voronoi_volume_A3": 11.8}, "nearest_atom_to_that_site_now_A": 1.4, "host_atoms_well_off_their_sites": 3, "over_the_lowest_form_eV": {"r²SCAN": 0.39}}, {"form": "E", "emptiest_Cu_site_before_it_was_emptied": {"height_A": 2.74, "neighbours_A": {"Cu": [2.43, 2.43, 2.48, 2.5, 2.5, 2.52, 2.53, 2.53, 2.55, 2.59, 2.59, 2.97]}, "next_atom_beyond_those_A": 3.44, "Voronoi_volume_A3": 11.6}, "nearest_atom_to_that_site_now_A": 2.0, "over_the_lowest_form_eV": {"r²SCAN": 0.44}}, {"form": "F", "emptiest_Cu_site_before_it_was_emptied": {"height_A": 1.85, "neighbours_A": {"Cu": [2.37, 2.43, 2.43, 2.49, 2.56, 2.56, 2.59, 2.59, 2.59, 2.59, 2.62, 2.85]}, "next_atom_beyond_those_A": 3.44, "Voronoi_volume_A3": 11.7}, "nearest_atom_to_that_site_now_A": 2.05, "over_the_lowest_form_eV": {"r²SCAN": 0.53}}, {"form": "G", "emptiest_Cu_site_before_it_was_emptied": {"height_A": 3.2, "neighbours_A": {"Cu": [2.48, 2.48, 2.48, 2.5, 2.5, 2.51, 2.53, 2.53, 2.53, 2.59, 2.59, 2.62]}, "next_atom_beyond_those_A": 3.29, "Voronoi_volume_A3": 11.4}, "nearest_atom_to_that_site_now_A": 2.38, "over_the_lowest_form_eV": {"r²SCAN": 0.69}}], "main_hops": [{"hop": 1, "between_forms": ["A", "A"], "atoms_that_move_A": [["Cu", 2.19], ["Cu", 2.19]], "Cu_at_the_top": {"height_A": 0.16, "neighbours_A": {"Cu": [2.33, 2.36, 2.39, 2.42, 2.47, 2.47, 2.48, 2.53, 2.61, 2.72, 3.03]}, "next_atom_beyond_those_A": 3.47, "Voronoi_volume_A3": 11.8, "Bader_charge_e": -0.05}, "top_over_its_two_ends_eV": {"r²SCAN": [0.38, 0.38]}, "top_over_the_lowest_form_eV": {"r²SCAN": 0.38}}, {"hop": 2, "between_forms": ["A", "B"], "atoms_that_move_A": [["Cu", 2.25]], "Cu_at_the_top": {"height_A": 0.6, "neighbours_A": {"Cu": [2.27, 2.29, 2.29, 2.52, 2.52, 2.52, 2.6]}, "next_atom_beyond_those_A": 3.06, "Voronoi_volume_A3": 13.4, "Bader_charge_e": 0.02}, "top_over_its_two_ends_eV": {"r²SCAN": [0.55, 0.37]}, "top_over_the_lowest_form_eV": {"r²SCAN": 0.55}}, {"hop": 3, "between_forms": ["A", "F"], "atoms_that_move_A": [["Cu", 1.9]], "Cu_at_the_top": {"height_A": 0.57, "neighbours_A": {"Cu": [2.35, 2.35, 2.41, 2.41, 2.46, 2.69, 2.69, 2.71]}, "next_atom_beyond_those_A": 2.94, "Voronoi_volume_A3": 13.6, "Bader_charge_e": 0.03}, "top_over_its_two_ends_eV": {"r²SCAN": [0.59, 0.06]}, "top_over_the_lowest_form_eV": {"r²SCAN": 0.59}}, {"hop": 4, "between_forms": ["B", "F"], "atoms_that_move_A": [["Cu", 2.2], ["Cu", 2.06]], "Cu_at_the_top": {"height_A": 1.89, "neighbours_A": {"Cu": [2.37, 2.41, 2.5, 2.56, 2.56, 2.58, 2.64, 2.67, 2.89]}, "next_atom_beyond_those_A": 3.07, "Voronoi_volume_A3": 14.0, "Bader_charge_e": 0.04}, "top_over_its_two_ends_eV": {"r²SCAN": [0.47, 0.13]}, "top_over_the_lowest_form_eV": {"r²SCAN": 0.66}}], "lowest_route_along_[001]": {"hops_in_a_repeat": 1, "repeat_A": {"[001]": 3.58, "[1-40]": 0.0}, "highest_hop": 1, "migration_barrier_eV": {"r²SCAN": 0.38, "PBEsol": 0.4, "RPBE": 0.32}}, "lowest_route_along_[1-40]": {"hops_in_a_repeat": 3, "repeat_A": {"[001]": 1.79, "[1-40]": 7.37}, "highest_hop": 4, "migration_barrier_eV": {"r²SCAN": 0.66, "PBEsol": 0.7, "RPBE": 0.57}}}, {"defect": "the Cu interstitial", "searched": {"PET-MAD": {"starts": 117, "forms": 9, "paths": 72}, "r²SCAN": {"forms": 6, "paths": 4, "further_tops_looked_at": 3}}, "forms": [{"form": "A", "Cu_atom_farthest_off_a_site": {"height_A": 0.04, "neighbours_A": {"Cu": [2.3, 2.33, 2.35, 2.35, 2.35, 2.36, 2.36, 2.52, 2.52, 2.68, 2.76]}, "next_atom_beyond_those_A": 3.63, "Voronoi_volume_A3": 10.4, "from_the_nearest_Cu_site_A": 1.83, "Bader_charge_e": -0.1}, "host_atoms_well_off_their_sites": 1, "over_the_lowest_form_eV": {"r²SCAN": 0.0}}, {"form": "B", "Cu_atom_farthest_off_a_site": {"height_A": 0.53, "neighbours_A": {"Cu": [2.32, 2.33, 2.36, 2.37, 2.42, 2.45, 2.55, 2.66, 2.7, 2.71]}, "next_atom_beyond_those_A": 3.03, "Voronoi_volume_A3": 11.7, "from_the_nearest_Cu_site_A": 1.52, "Bader_charge_e": -0.02}, "host_atoms_well_off_their_sites": 2, "over_the_lowest_form_eV": {"r²SCAN": 0.16}}, {"form": "C", "Cu_atom_farthest_off_a_site": {"height_A": 1.09, "neighbours_A": {"Cu": [2.18, 2.31, 2.34, 2.35, 2.37, 2.46, 2.47, 2.64, 2.65]}, "next_atom_beyond_those_A": 3.07, "Voronoi_volume_A3": 11.4, "from_the_nearest_Cu_site_A": 1.1, "Bader_charge_e": -0.07}, "host_atoms_well_off_their_sites": 2, "over_the_lowest_form_eV": {"r²SCAN": 0.49}}, {"form": "D", "Cu_atom_farthest_off_a_site": {"height_A": 0.64, "neighbours_A": {"Cu": [2.36, 2.37, 2.37, 2.37, 2.47, 2.5, 2.51, 2.67, 2.67, 2.88]}, "next_atom_beyond_those_A": 3.11, "Voronoi_volume_A3": 12.6, "from_the_nearest_Cu_site_A": 1.4, "Bader_charge_e": 0.04}, "host_atoms_well_off_their_sites": 3, "over_the_lowest_form_eV": {"r²SCAN": 0.99}}, {"form": "E", "Cu_atom_farthest_off_a_site": {"height_A": 0.01, "neighbours_A": {"Cu": [2.18, 2.23, 2.3, 2.3, 2.45, 2.45, 2.57]}, "next_atom_beyond_those_A": 2.82, "Voronoi_volume_A3": 11.8, "from_the_nearest_Cu_site_A": 1.1, "Bader_charge_e": -0.06}, "host_atoms_well_off_their_sites": 2, "over_the_lowest_form_eV": {"r²SCAN": 1.07}}, {"form": "F", "Cu_atom_farthest_off_a_site": {"height_A": 0.31, "neighbours_A": {"Cu": [2.31, 2.33, 2.33, 2.35, 2.45, 2.46, 2.46, 2.48, 2.5, 2.68]}, "next_atom_beyond_those_A": 3.08, "Voronoi_volume_A3": 11.0, "from_the_nearest_Cu_site_A": 1.74, "Bader_charge_e": -0.06}, "host_atoms_well_off_their_sites": 3, "over_the_lowest_form_eV": {"r²SCAN": 1.3}}], "main_hops": [{"hop": 1, "between_forms": ["A", "A"], "atoms_that_move_A": [["Cu", 1.94], ["Cu", 1.94]], "Cu_at_the_top": {"height_A": 0.57, "neighbours_A": {"Cu": [2.33, 2.33, 2.36, 2.36, 2.44, 2.45, 2.61, 2.61, 2.7, 2.77]}, "next_atom_beyond_those_A": 3.1, "Voronoi_volume_A3": 11.8, "Bader_charge_e": -0.02}, "top_over_its_two_ends_eV": {"r²SCAN": [0.16, 0.16]}, "top_over_the_lowest_form_eV": {"r²SCAN": 0.16}}, {"hop": 2, "between_forms": ["A", "C"], "atoms_that_move_A": [["Cu", 2.22], ["Cu", 1.01]], "Cu_at_the_top": {"height_A": 0.83, "neighbours_A": {"Cu": [2.19, 2.27, 2.37, 2.38, 2.51, 2.6, 2.69, 2.71, 2.81, 2.83]}, "next_atom_beyond_those_A": 3.11, "Voronoi_volume_A3": 12.3, "Bader_charge_e": 0.0}, "top_over_its_two_ends_eV": {"r²SCAN": [0.67, 0.18]}, "top_over_the_lowest_form_eV": {"r²SCAN": 0.67}}, {"hop": 3, "between_forms": ["A", "C"], "atoms_that_move_A": [["Cu", 2.41], ["Cu", 2.21], ["Cu", 2.13], ["Cu", 1.09]], "Cu_at_the_top": {"height_A": 1.91, "neighbours_A": {"Cu": [2.26, 2.28, 2.32, 2.36, 2.49, 2.49, 2.52, 2.74, 2.79]}, "next_atom_beyond_those_A": 2.9, "Voronoi_volume_A3": 11.9, "Bader_charge_e": -0.01}, "top_over_its_two_ends_eV": {"r²SCAN": [1.11, 0.62]}, "top_over_the_lowest_form_eV": {"r²SCAN": 1.11}}], "lowest_route_along_[001]": {"hops_in_a_repeat": 1, "repeat_A": {"[001]": 3.58, "[1-40]": 0.0}, "highest_hop": 1, "migration_barrier_eV": {"r²SCAN": 0.16, "PBEsol": 0.15, "RPBE": 0.13}}, "lowest_route_along_[1-40]": {"hops_in_a_repeat": 2, "repeat_A": {"[001]": 1.79, "[1-40]": 7.37}, "highest_hop": 3, "migration_barrier_eV": {"r²SCAN": 1.11, "PBEsol": 1.17, "RPBE": 0.96}}}], "result": {"in the perfect crystal": {"carried_in_r²SCAN_by": "the Cu vacancy", "activation_energy_eV": {"r²SCAN": 1.96, "PBEsol": 2.07, "RPBE": 1.69}}, "along [001]": {"carried_in_r²SCAN_by": "the Cu interstitial", "activation_energy_eV": {"r²SCAN": 0.42, "PBEsol": 0.41, "RPBE": 0.37}}, "along [1-40]": {"carried_in_r²SCAN_by": "the Cu vacancy", "activation_energy_eV": {"r²SCAN": 1.09, "PBEsol": 1.15, "RPBE": 0.93}}, "easiest_direction_less_the_perfect_crystal_eV": {"r²SCAN": -1.54, "PBEsol": -1.66, "RPBE": -1.32}, "agreement": "The methods agree on the sign. In r²SCAN, PBEsol and RPBE the activation energy is lower along the boundary. They span 0.34 eV, or 20% of the largest.", "log10_rates": {"about": "The common logarithm of (kT/h) exp(−E/kT), per second, with that activation energy as E. The prefactor is assumed, and entropies and correlation are left out, so it may be off by a few powers of ten.", "at_100_C": {"easiest direction": {"r²SCAN": 7.2, "PBEsol": 7.4, "RPBE": 7.9, "spread": 0.7}, "perfect crystal": {"r²SCAN": -13.6, "PBEsol": -15.1, "RPBE": -9.9, "spread": 5.2}}, "at_400_C": {"easiest direction": {"r²SCAN": 10.0, "PBEsol": 10.1, "RPBE": 10.4, "spread": 0.4}, "perfect crystal": {"r²SCAN": -1.5, "PBEsol": -2.4, "RPBE": 0.5, "spread": 2.9}}}}, "structures": {"of": "the Cu interstitial, at the boundary, relaxed in r²SCAN", "cell_A": [[5.3635, -7.3714, 0.0], [5.3635, 7.3714, 0.0], [0.0, 0.0, 23.923]], "boundary_at_z_A": 11.96, "symbols": "Cu Cu Cu Cu Cu Cu Cu Cu Cu Cu Cu Cu Cu Cu Cu Cu Cu Cu Cu Cu Cu Cu Cu Cu Cu Cu Cu Cu Cu Cu Cu Cu Cu Cu Cu Cu Cu Cu Cu Cu Cu Cu Cu Cu Cu Cu Cu Cu Cu Cu Cu Cu Cu Cu Cu Cu Cu Cu Cu Cu Cu Cu Cu Cu Cu Cu Cu Cu Cu Cu Cu Cu Cu Cu Cu Cu Cu Cu Cu Cu Cu Cu Cu Cu Cu Cu Cu Cu Cu Cu Cu Cu Cu Cu Cu Cu Cu Cu Cu Cu Cu Cu Cu Cu Cu Cu Cu Cu Cu Cu Cu Cu Cu Cu Cu Cu Cu Cu Cu Cu Cu Cu Cu Cu Cu Cu Cu Cu Cu Cu Cu Cu Cu Cu Cu Cu Cu Cu Cu Cu Cu Cu Cu Cu Cu Cu Cu Cu Cu Cu Cu Cu Cu Cu Cu Cu Cu Cu Cu Cu Cu Cu Cu", "lowest_form_A": [[1.79, 3.15, 0.0], [0.0, 5.0, 0.0], [1.79, 6.81, 0.0], [0.0, 1.58, 1.15], [0.0, 7.17, 1.53], [1.79, 5.32, 1.85], [1.79, 5.32, 22.07], [0.0, 7.17, 22.39], [0.0, 1.58, 22.77], [5.36, 3.15, 0.0], [3.58, 5.0, 0.0], [5.36, 6.81, 0.0], [3.58, 1.58, 1.15], [3.58, 7.17, 1.53], [5.36, 5.32, 1.85], [5.36, 5.32, 22.07], [3.58, 7.17, 22.39], [3.58, 1.58, 22.77], [8.94, 3.15, 0.0], [7.15, 5.0, 0.0], [8.94, 6.81, 0.0], [7.15, 1.58, 1.15], [7.15, 7.17, 1.53], [8.94, 5.32, 1.85], [8.94, 5.32, 22.07], [7.15, 7.17, 22.39], [7.15, 1.58, 22.77], [0.0, 3.71, 2.19], [1.79, 2.01, 2.72], [-0.0, 0.19, 3.2], [0.01, 5.82, 3.6], [1.8, 4.12, 4.01], [0.01, 2.4, 4.42], [1.79, 0.66, 4.87], [1.8, 6.27, 5.35], [0.02, 4.55, 5.76], [1.8, 2.83, 6.17], [0.01, 1.1, 6.58], [0.0, 6.73, 7.02], [1.81, 4.97, 7.54], [0.01, 3.24, 7.9], [1.8, 1.56, 8.32], [1.76, 7.17, 8.73], [-0.07, 5.37, 9.13], [1.77, 3.64, 9.75], [0.01, 2.03, 10.09], [1.82, 0.23, 10.4], [1.55, 5.75, 10.77], [-0.1, 4.15, 11.97], [1.68, 2.29, 11.96], [-0.03, 0.49, 11.96], [1.59, 5.73, 13.14], [1.81, 0.2, 13.51], [0.0, 2.01, 13.84], [1.78, 3.61, 14.18], [-0.06, 5.34, 14.78], [1.77, 7.15, 15.19], [1.79, 1.52, 15.61], [0.01, 3.22, 16.02], [1.8, 4.95, 16.39], [0.0, 6.7, 16.9], [0.01, 1.08, 17.34], [1.8, 2.81, 17.76], [0.02, 4.53, 18.17], [1.8, 6.26, 18.58], [1.79, 0.64, 19.05], [0.0, 2.39, 19.5], [1.79, 4.11, 19.91], [0.01, 5.82, 20.32], [-0.0, 0.18, 20.72], [1.79, 2.0, 21.2], [0.0, 3.71, 21.74], [3.58, 3.71, 2.18], [5.36, 2.01, 2.72], [3.58, 0.19, 3.19], [3.58, 5.82, 3.61], [5.36, 4.12, 4.01], [3.58, 2.41, 4.42], [5.36, 0.66, 4.87], [5.36, 6.27, 5.35], [3.58, 4.55, 5.77], [5.36, 2.83, 6.17], [3.58, 1.11, 6.58], [3.58, 6.71, 7.08], [5.36, 4.97, 7.54], [3.58, 3.27, 7.94], [5.36, 1.56, 8.32], [5.4, 7.17, 8.73], [3.58, 5.37, 9.33], [5.39, 3.64, 9.75], [3.58, 2.05, 10.1], [5.35, 0.23, 10.4], [5.61, 5.75, 10.77], [3.58, 6.05, 11.92], [5.48, 2.29, 11.96], [3.58, 0.59, 11.97], [5.58, 5.72, 13.14], [5.36, 0.2, 13.51], [3.58, 1.99, 13.88], [5.39, 3.61, 14.18], [3.58, 5.34, 14.59], [5.4, 7.15, 15.19], [5.37, 1.53, 15.61], [3.58, 3.25, 15.99], [5.36, 4.95, 16.39], [3.58, 6.69, 16.84], [3.58, 1.09, 17.34], [5.36, 2.81, 17.76], [3.58, 4.54, 18.15], [5.36, 6.26, 18.58], [5.37, 0.64, 19.05], [3.58, 2.4, 19.5], [5.36, 4.11, 19.91], [3.58, 5.81, 20.32], [3.58, 0.19, 20.73], [5.36, 2.0, 21.2], [3.58, 3.71, 21.74], [7.15, 3.71, 2.19], [8.94, 2.01, 2.73], [7.16, 0.19, 3.2], [7.15, 5.82, 3.6], [8.94, 4.13, 4.01], [7.15, 2.4, 4.42], [8.94, 0.64, 4.89], [8.94, 6.28, 5.32], [7.14, 4.54, 5.76], [8.94, 2.83, 6.14], [7.15, 1.1, 6.58], [7.16, 6.72, 7.02], [8.94, 4.95, 7.44], [7.15, 3.24, 7.9], [8.94, 1.58, 8.26], [8.95, 7.19, 8.71], [7.24, 5.36, 9.13], [8.95, 3.65, 9.77], [7.16, 2.03, 10.09], [8.95, 0.32, 10.27], [8.95, 5.81, 10.8], [7.27, 4.15, 11.97], [8.95, 2.31, 11.96], [7.2, 0.49, 11.96], [8.95, 5.8, 13.12], [8.94, 0.29, 13.64], [7.16, 2.01, 13.84], [8.95, 3.63, 14.16], [7.22, 5.34, 14.78], [8.94, 7.16, 15.21], [8.94, 1.56, 15.65], [7.15, 3.22, 16.02], [8.94, 4.93, 16.47], [7.16, 6.7, 16.9], [7.15, 1.08, 17.34], [8.94, 2.81, 17.78], [7.14, 4.53, 18.17], [8.94, 6.26, 18.6], [8.94, 0.63, 19.03], [7.15, 2.4, 19.5], [8.94, 4.12, 19.91], [7.15, 5.81, 20.32], [7.15, 0.18, 20.72], [8.94, 2.0, 21.19], [7.15, 3.71, 21.74], [3.58, 3.76, 12.09]], "top_of_the_easiest_route_A": [[1.79, 3.15, 0.0], [0.0, 5.0, 0.0], [1.79, 6.81, 0.0], [0.0, 1.58, 1.15], [0.0, 7.17, 1.53], [1.79, 5.32, 1.85], [1.79, 5.32, 22.07], [0.0, 7.17, 22.39], [0.0, 1.58, 22.77], [5.36, 3.15, 0.0], [3.58, 5.0, 0.0], [5.36, 6.81, 0.0], [3.58, 1.58, 1.15], [3.58, 7.17, 1.53], [5.36, 5.32, 1.85], [5.36, 5.32, 22.07], [3.58, 7.17, 22.39], [3.58, 1.58, 22.77], [8.94, 3.15, 0.0], [7.15, 5.0, 0.0], [8.94, 6.81, 0.0], [7.15, 1.58, 1.15], [7.15, 7.17, 1.53], [8.94, 5.32, 1.85], [8.94, 5.32, 22.07], [7.15, 7.17, 22.39], [7.15, 1.58, 22.77], [0.0, 3.72, 2.19], [1.79, 2.03, 2.72], [0.0, 0.22, 3.2], [0.0, 5.85, 3.6], [1.8, 4.16, 4.01], [0.0, 2.44, 4.42], [1.79, 0.7, 4.87], [1.79, 6.33, 5.33], [0.0, 4.59, 5.75], [1.8, 2.89, 6.15], [0.0, 1.16, 6.6], [0.01, 6.8, 7.02], [1.78, 5.02, 7.48], [0.01, 3.31, 7.9], [1.82, 1.67, 8.27], [1.74, 7.29, 8.7], [0.01, 5.42, 9.14], [1.82, 3.71, 9.76], [0.01, 2.13, 10.09], [1.88, 0.46, 10.29], [1.71, 5.86, 10.74], [0.01, 4.23, 11.93], [1.7, 2.31, 12.0], [0.01, 0.46, 11.84], [1.86, 5.68, 13.07], [1.74, 0.07, 13.51], [0.01, 1.88, 13.84], [1.75, 3.54, 14.23], [0.01, 5.27, 14.67], [1.8, 7.04, 15.18], [1.77, 1.42, 15.62], [0.0, 3.14, 16.02], [1.76, 4.87, 16.45], [0.0, 6.62, 16.88], [0.0, 1.01, 17.37], [1.78, 2.74, 17.78], [0.0, 4.47, 18.19], [1.78, 6.21, 18.6], [1.79, 0.59, 19.06], [0.0, 2.35, 19.52], [1.79, 4.08, 19.92], [0.0, 5.78, 20.33], [0.0, 0.16, 20.73], [1.79, 1.98, 21.2], [0.0, 3.7, 21.74], [3.58, 3.72, 2.18], [5.36, 2.03, 2.72], [3.57, 0.22, 3.19], [3.58, 5.85, 3.61], [5.36, 4.16, 4.02], [3.58, 2.45, 4.41], [5.37, 0.7, 4.86], [5.37, 6.33, 5.34], [3.59, 4.6, 5.77], [5.37, 2.9, 6.18], [3.6, 1.18, 6.58], [3.58, 6.82, 7.03], [5.37, 5.06, 7.52], [3.62, 3.35, 7.96], [5.37, 1.69, 8.37], [5.37, 7.24, 8.81], [3.53, 5.52, 9.11], [5.38, 4.03, 10.01], [3.68, 2.21, 10.19], [5.37, 0.29, 10.43], [6.68, 5.82, 11.39], [4.07, 5.82, 11.38], [5.37, 2.23, 12.08], [3.53, 0.54, 11.98], [5.37, 5.62, 13.3], [5.37, 0.05, 13.46], [3.54, 1.85, 13.94], [5.37, 3.48, 14.3], [3.54, 5.24, 14.78], [5.37, 7.06, 15.26], [5.37, 1.39, 15.62], [3.56, 3.13, 16.05], [5.37, 4.87, 16.45], [3.57, 6.62, 16.9], [3.58, 1.0, 17.34], [5.37, 2.74, 17.76], [3.57, 4.47, 18.18], [5.37, 6.21, 18.6], [5.36, 0.59, 19.05], [3.58, 2.35, 19.5], [5.36, 4.08, 19.91], [3.58, 5.78, 20.32], [3.58, 0.16, 20.73], [5.36, 1.98, 21.19], [3.58, 3.7, 21.74], [7.15, 3.72, 2.18], [8.94, 2.03, 2.72], [7.15, 0.22, 3.19], [7.15, 5.85, 3.61], [8.94, 4.16, 4.01], [7.15, 2.45, 4.41], [8.94, 0.71, 4.87], [8.94, 6.33, 5.33], [7.15, 4.6, 5.77], [8.93, 2.89, 6.15], [7.13, 1.18, 6.58], [7.16, 6.82, 7.03], [8.96, 5.02, 7.48], [7.13, 3.35, 7.96], [8.92, 1.67, 8.28], [9.0, 7.29, 8.7], [7.21, 5.52, 9.11], [8.93, 3.71, 9.76], [7.06, 2.2, 10.19], [8.86, 0.46, 10.29], [9.04, 5.86, 10.74], [7.19, 3.82, 12.46], [9.04, 2.31, 12.0], [7.21, 0.54, 11.98], [8.88, 5.67, 13.07], [9.0, 0.07, 13.5], [7.2, 1.85, 13.94], [8.99, 3.54, 14.23], [7.2, 5.24, 14.78], [8.94, 7.04, 15.18], [8.97, 1.42, 15.62], [7.17, 3.13, 16.05], [8.97, 4.87, 16.45], [7.17, 6.62, 16.9], [7.16, 1.0, 17.34], [8.95, 2.74, 17.78], [7.16, 4.47, 18.18], [8.95, 6.21, 18.6], [8.94, 0.59, 19.06], [7.15, 2.35, 19.5], [8.94, 4.08, 19.92], [7.15, 5.78, 20.32], [7.15, 0.16, 20.73], [8.94, 1.98, 21.2], [7.15, 3.7, 21.74], [3.55, 3.82, 12.46]]}, "notes_on_the_results": {"doubts": ["For the Cu interstitial, at the boundary: in this narrow cell it can travel through its periodic image, by a closed row of displaced atoms or by leaving a part of itself behind, which is no lone defect's route. Such forms, and the hops whose proposed paths do so, were set aside. ", "For the Cu interstitial, at the boundary: its highest hop along [1-40] moves 4 atoms at once, by 7.8 Å in all, in a cell only 9.1 Å wide, so its barrier may depend on that width."]}, "run_times": ["search for forms and paths on the learned potential PET-MAD, 3 runs (161 to 163 atoms): 1,265 to 2,377 s each on 16 vCPUs (AMD EPYC, Intel Xeon).", "r²SCAN relaxations of forms, paths and saddles in the DFT code, 21 runs (161 to 163 atoms): 105 to 5,631 s each on 16 vCPUs (AMD EPYC, AMD EPYC 9755, Intel Xeon, Intel Xeon 6975P-C).", "search for forms and paths on the learned potential PET-MAD, 14 runs (107 to 163 atoms): 3 to 1,938 s each on 8 vCPUs (AMD EPYC).", "r²SCAN single point, with a search for lower electronic states, in the DFT code, 15 runs (107 to 162 atoms): 30 to 60 s each on one H200.", "PBEsol stresses of the perfect crystal, for its lattice, in the DFT code (1 atoms): 4 s on 16 vCPUs (AMD EPYC).", "PBEsol single point, with a search for lower electronic states, in the DFT code, 4 runs (161 to 162 atoms): 22 to 26 s each on one H200.", "RPBE stresses of the perfect crystal, for its lattice, in the DFT code (1 atoms): 5 s on 16 vCPUs (AMD EPYC).", "RPBE single point, with a search for lower electronic states, in the DFT code, 4 runs (161 to 162 atoms): 24 to 27 s each on one H200.", "r²SCAN single point, with a search for lower electronic states, in the DFT code, 9 runs (108 to 163 atoms): 371 to 2,915 s each on 16 vCPUs (AMD EPYC, AMD EPYC 9755, Intel Xeon).", "r²SCAN single point, with a search for lower electronic states, in the DFT code, 2 runs (109 to 163 atoms): 38 to 64 s each on one H100.", "PBEsol single point, with a search for lower electronic states, in the DFT code, 2 runs (163 atoms): 553 to 555 s each on 16 vCPUs (AMD EPYC, Intel Xeon).", "PBEsol single point, with a search for lower electronic states, in the DFT code (163 atoms): 30 s on one H100.", "RPBE single point, with a search for lower electronic states, in the DFT code, 2 runs (163 atoms): 892 to 1,846 s each on 16 vCPUs (Intel Xeon).", "RPBE single point, with a search for lower electronic states, in the DFT code (163 atoms): 27 s on one H100.", "r²SCAN relaxations of forms, paths and saddles in the DFT code, 5 runs (107 to 109 atoms): 63 to 643 s each on 8 vCPUs (AMD EPYC).", "PBEsol single point, with a search for lower electronic states, in the DFT code, 5 runs (107 to 109 atoms): 311 to 353 s each on 8 vCPUs (AMD EPYC).", "RPBE single point, with a search for lower electronic states, in the DFT code, 5 runs (107 to 109 atoms): 325 to 378 s each on 8 vCPUs (AMD EPYC)."]}